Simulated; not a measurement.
{"formula": "Ca3CuIn3Si2", "space_group": "P-62m", "property": "Bader charges", "method": {"name": "r²SCAN, with Bader's analysis of the density", "program": "our DFT code", "known_error": "In our tests on over 100 crystals, our DFT code's and VASP's mean charges of an element differed by 0.01 e in the median, and by about 0.3 e at most, in perchlorates, where our DFT code's match a calculation with all the electrons."}, "notes": ["A Bader charge is not an oxidation state: in a salt it's usually smaller, and in an alloy it also counts how the atoms share the space.", "Our own script averages the atoms' charges, and gives any maximum of the density on a bond between two like atoms of a non-metal or metalloid to those atoms.", "Electrons between the atoms, as in an electride, count as an atom's unless the density has a maximum there."], "structure": {"cell": {"a": 7.273, "c": 4.406}, "sites": [["Ca", "3f", 0.4159, 0, 0], ["Cu", "1a", 0, 0, 0], ["In", "3g", 0.7538, 0, 0.5], ["Si", "2d", "1/3", "2/3", 0.5]], "relaxed_in": "r²SCAN", "starting_structure": "a guess, made by putting other elements into a known structure and scaling its cell"}, "values": {"mean_charges_e": {"Ca": 1.35, "Cu": -0.73, "In": -0.18, "Si": -1.39}, "mean_basin_volumes_Å3": {"Ca": 14.2, "Cu": 20.6, "In": 25.9, "Si": 30.5}}, "ground_state": {"method": "r²SCAN", "program": "our DFT code", "energy_above_hull_meV_per_atom": 94, "magnetic_order": "none"}, "run_times": {"this_property": ["Our DFT code, r²SCAN single point with Bader charges (9 atoms, 539 k-points): 29 s on 4 vCPUs (AMD EPYC)."]}}